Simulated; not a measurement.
{"formula": "Sr3CaSb2O9", "space_group": "P2_1/c", "property": "band gap", "method": {"name": "HSE06, without phonons or spin–orbit coupling, but for the values that name the coupling", "program": "dft", "known_error": "In our tests on 31 oxides and halides of Zn, Cd, Ga, In, Ge, Sn or Sb, HSE06's gap was nearly always narrower than the measured one, by 0.55 eV on average."}, "notes": ["The change that spin–orbit coupling makes to the gap is from HSE06 made self-consistent with it.", "Coordinates of k are in the reciprocal axes of the conventional cell."], "structure": {"cell": {"a": 14.216, "b": 5.79, "c": 9.975, "beta": 90.1}, "sites": [["Sr", "4e", 0.0766, 0.0382, 0.333], ["Sr", "4e", 0.2526, 0.5309, 0.5054], ["Sr", "4e", 0.4186, 0.0306, 0.6668], ["Ca", "2a", 0, 0, 0], ["Ca", "2b", 0.5, 0, 0], ["Sb", "4e", 0.1679, 0.5046, 0.1713], ["Sb", "4e", 0.3314, 0.0053, 0.3378], ["O", "4e", 0.0695, 0.1945, 0.601], ["O", "4e", 0.0949, 0.7218, 0.6296], ["O", "4e", 0.1177, 0.0205, 0.8503], ["O", "4e", 0.2241, 0.5157, 0.9771], ["O", "4e", 0.2513, 0.2184, 0.2136], ["O", "4e", 0.2756, 0.7176, 0.2374], ["O", "4e", 0.3813, 0.2252, 0.9266], ["O", "4e", 0.4042, 0.7013, 0.95], ["O", "4e", 0.4291, 0.0158, 0.2023]], "relaxed_in": "r²SCAN", "starting_structure": "a guess, made by putting other elements into another crystal's structure, and relaxing or resizing it with learned potentials"}, "values": {"band_gap_eV": 3.48, "gap_type": "direct", "valence_top_at": "Γ", "conduction_bottom_at": "Γ", "least_direct_gap_eV": 3.48, "band_gap_with_spin_orbit_eV": 3.47, "least_direct_gap_with_spin_orbit_eV": 3.47}, "ground_state": {"method": "r²SCAN", "program": "dft", "energy_above_hull_meV_per_atom": 0, "band_gap_eV": 2.53, "band_gap_with_spin_orbit_eV": 2.53, "magnetic_order": "none"}, "notes_on_the_results": {"notes": ["The valence bands are as high at the zone-boundary point k = (0.5, 0, 0), to within 0.01 eV."]}, "run_times": {"this_property": ["HSE06 single point with band energies, 2 runs (60 atoms): 21 s (6 k-points, bands at 1 k-point) and 2.0 min (12 k-points, bands at 7 k-points) on 32 vCPUs (AMD EPYC).", "HSE06+SOC single point with band energies (60 atoms, 6 k-points, bands at 1 k-point): 3.2 min on 32 vCPUs (AMD EPYC).", "Together these used 3.0 vCPU-hours."]}}